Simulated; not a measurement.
{"formula": "La2Cu3Sn", "space_group": "Fmmm", "property": "Bader charges", "method": {"name": "r²SCAN, with Bader's analysis of the density", "program": "our DFT code", "known_error": "In our tests on over 100 crystals, our DFT code's and VASP's mean charges of an element differed by 0.01 e in the median, and by about 0.3 e at most, in perchlorates, where our DFT code's match a calculation with all the electrons."}, "notes": ["Sites are numbered by element in the order of the structure's list, and are given only where an element's atoms differ by 0.05 e or more.", "A Bader charge is not an oxidation state: in a salt it's usually smaller, and in an alloy it also counts how the atoms share the space.", "Our own script averages the atoms' charges, and gives any maximum of the density on a bond between two like atoms of a non-metal or metalloid to those atoms.", "Electrons between the atoms, as in an electride, count as an atom's unless the density has a maximum there.", "The values leave out spin–orbit coupling."], "values": {"mean_charges_e": {"La": 1.48, "Cu": -0.63, "Sn": -1.07}, "charges_of_unlike_sites_e": {"Cu1": -0.59, "Cu2": -0.65}, "mean_basin_volumes_Å3": {"La": 23.6, "Cu": 20.5, "Sn": 31.0}}, "structure": {"cell": {"a": 8.144, "b": 8.986, "c": 15.278}, "sites": [["La", "8f", 0.25, 0.25, 0.25], ["La", "8g", 0.2298, 0, 0], ["Cu", "8i", 0, 0, 0.1629], ["Cu", "16m", 0, 0.2575, 0.4186], ["Sn", "8i", 0, 0, 0.3369]], "relaxed_in": "r²SCAN", "starting_structure": "a guess, made by putting other elements into a known structure and scaling its cell"}, "ground_state": {"method": "r²SCAN", "program": "our DFT code", "energy_above_hull_meV_per_atom": 88, "magnetic_order": "none"}, "run_times": {"this_property": ["Our DFT code, r²SCAN single point with Bader charges (12 atoms, 360 k-points): 26 s on 16 vCPUs (Intel Xeon)."]}}